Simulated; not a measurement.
{"film": "amorphous Ga–Zn oxide (Ga:Zn = 5:1)", "defect": "one added F", "series": "Added F atoms in amorphous Ga–Zn oxide (Ga:Zn = 5:1), from site to site", "method": "Plane-wave PAW DFT in our DFT code, at the one k-point (¼, ¼, ¼) and at the film's own fixed lattice. r²SCAN found the structures, with the middle of a smooth cutoff at 330 eV in the searches and then at 540 eV. HSE06, DD-PBE0 and HISS are single points at those structures, at 510 eV. DD-PBE0 has 1/ε∞ = 0.309 of exact exchange, by the film's calculated ε∞, and HISS is a double range-separated hybrid. An even number of electrons was relaxed without spin, and then tested for a lower magnetic state in r²SCAN, but not in the hybrids. \"HSE06, relaxed\" is no single point, but has each structure converged again in HSE06. At each charge DFT relaxed starting structures about the site. Where a first round of those gave a form of the wanted sort, with an even number of electrons, a learned potential proposed more. The lowest form of that sort was taken, which needn't be the lowest in the cell. Where hops were searched, it then settled, step by step, into any lower minimum that it reaches with its charge kept, either over less than 0.2 eV or, if that minimum is no hop away, by a way no higher than its lowest hop. The film wasn't annealed about it. Only the ion F⁻ was searched, between the film's atoms or in the place of an O that it pushes out. The first starts lay within about 3.5 Å of the chosen O, and were followed wherever they relaxed to. A hop moves the defect by over 1.5 Å, or changes which anions are bonded to each other. It keeps its charge all the way, and in r²SCAN has a barrier back of at least 0.15 eV. Ways on which the charge leaves for a band weren't aimed at, and don't count. A move of under 2.5 Å counts only if the ion both loses a metal and gains one. Changing places with an O was hardly searched. A hop may only cross the void that it's in, and leaving that can take several times as much, so the lowest doesn't show how mobile it is. A hop's barrier is r²SCAN's highest saddle over the start, with no zero-point energy or correction for images. Where it has several, those within 0.1 eV of that one were tested too, and some lower ones, as where its prefactor is large. Its rate adds the waiting time over any of them that lengthens the wait by a quarter or more in some method. An untested one may still be the slowest. A rate is along that one way, and counts no time in any minimum but the start. A hop's end may fall further. A single hop may be undone, so these aren't the activation energies of diffusion. Climbing-image nudged elastic bands (NEBs) ran towards the likeliest neighbouring minima. A saddle was sought at each hump, and any that converged was relaxed down both sides, until saddles, or NEBs with no hump, joined the two ends, or a few rounds had run. The lowest hops found are given, with each sort of end in turn. Rates are from harmonic transition-state theory with quantum modes and no thermal expansion, times Skodje and Truhlar's tunnelling factor for a parabolic barrier. A prefactor is one saddle's rate divided by exp(−barrier/kT), so it includes the zero-point energy, which the barrier leaves out. Every method's rate has r²SCAN's prefactor, in which any other mode within 15 cm⁻¹ of zero counts as 15. The modes are the whole cell's, at the lower cutoff. Structures and charges are r²SCAN's. A way that was still unjoined after a few rounds of NEBs was dropped, unless those put it under every joined hop, in which case more were run. In, Ga and Zn count as bonded to O, F or N within 2.65, 2.35 and 2.5 Å, and to Cl within 0.35 more. Two anions are bonded within 2.1 Å, or 2.3 with Cl. A metal's count of O leaves out an added O₂. Its bond to O is broken or made if it passes that length by 0.15 Å on both sides.", "film's_making": "The film is modelled by 8 cubic, periodic and stoichiometric cells of 174 atoms, with no surface and no hydrogen of their own. A learned potential cooled each from a melt, at 10 K/ps from 1,900 to 700 K, at no pressure. r²SCAN relaxed the cells to zero pressure, though a cube keeps a shear stress of about 1 GPa, and aged them: it put a vacancy (neutral, and +2) or a proton at each O, or a hydride beside each metal atom, relaxed, undid that and relaxed again, and kept any form that was over 0.04 eV lower with no O–O or metal–metal bond. A wider search can still find lower ones. A sputtered or ALD film isn't made so, and its structure may differ.", "known_errors": "At 14 sites of seven such defects in two compositions, r²SCAN's search was repeated with about twice the starts and paths. Two, of F and Cl in an O's place, found lower starts and hadn't ended. Of the others' 14 lowest barriers, eight stayed within 0.05 eV, and six fell, by 3 to 23%, so a lower hop is often missed. Converged again in cells four times as large, in r²SCAN at the lower cutoff, 13 barriers moved by 0.06 eV (root mean square; 4% of their mean), and one of them by about 20%. Another, which moves 26 atoms, didn't converge there. At the same structures, 94 r²SCAN barriers, none of them O₂'s, differed in VASP by 0.05 eV (root mean square; 4% of their mean), and the oxide ion's by 9%. Against the RPA at the same structures, 131 barriers of F, Cl, N₂ and the oxide ion differed by 8% in r²SCAN, 4% in HSE06, 5% in DD-PBE0 and 14% in HISS (root mean squares, over their mean of 1.3 eV). These defects' prefactors weren't tested, and nor was the harmonic approximation.", "lab_check": "We know of no measured barrier or rate that is surely this defect's, so these values are unchecked.", "cell": {"atoms": "Ga60 Zn12 O102", "side_Å": 12.77, "film's_density_g/cm³": 5.2}, "site": "cell 1, site 151, an O that was chosen at random, apart from its cell's others", "charges": [{"charge": "−1", "start": {"it_is": "a fluoride ion", "its_anions": [{"atom": "F", "its_metals_(and_how_many_O_each_has)": "Ga at 1.87 Å (3 O)", "Bader_charge_e": -0.81}]}, "search": "21 relaxations at neighbouring places, 28 NEBs and 32 saddles, some of which may be the same", "hops": [{"hop": "F moves to another place", "its_move_Å": 3.44, "its_metals": {"kept": "none", "lost": "Ga", "gained": "Ga"}, "saddles_on_the_way": 1, "film's_change": {"furthest_move": "F by 3.44 Å", "move_over_0.5_Å": "1 F, 1 Ga and 2 O", "bonds_broken": "2 Ga–O", "bonds_made": "2 Ga–O"}, "saddle": {"its_unstable_mode_moves_most": "F", "its_anions": [{"atom": "F", "its_metals_(and_how_many_O_each_has)": "Ga at 1.83 Å (4 O)", "Bader_charge_e": -0.79}], "atoms_within_3.5_Å_of_the_moving_F_xyz": "F 0.00 0.00 0.00; Ga 1.32 0.37 -1.22; O 0.46 2.11 -1.32; O 1.58 -1.56 -1.26; O -2.37 -0.53 0.93; Ga -2.10 1.28 0.88; O -0.72 2.16 1.56; Ga 0.51 2.85 0.49; Ga -2.42 -1.78 -0.39; O -1.12 -2.46 -1.51; O 2.11 -1.86 1.63; O -2.55 1.96 -0.80; Ga 0.43 -2.02 -2.62; Ga -1.19 2.39 -2.02; O 1.31 0.00 -3.10; O 2.29 2.46 0.57; Ga 2.15 -2.72 0.01", "imaginary_wavenumber_cm⁻¹": 68}, "end": {"it_is": "a fluoride ion", "its_anions": [{"atom": "F", "its_metals_(and_how_many_O_each_has)": "Ga at 1.85 Å (4 O)", "Bader_charge_e": -0.79}]}, "end_over_the_start_eV": {"r²SCAN": 0.37, "HSE06": 0.33, "DD-PBE0": 0.31, "HISS": 0.31, "HSE06, relaxed": 0.34}, "barrier_eV": {"r²SCAN": 0.73, "HSE06": 0.69, "DD-PBE0": 0.68, "HISS": 0.69, "HSE06, relaxed": 0.7}, "barrier's_range_across_methods": {"eV": 0.05, "percent_of_their_mean": 8}, "zero-point_change_eV": 0.03, "rates": {"100 °C": {"prefactor_THz": 0.11, "log10_of_the_rate_per_second": {"r²SCAN": 1.2, "HSE06": 1.8, "DD-PBE0": 1.9, "HISS": 1.7, "HSE06, relaxed": 1.7}, "range_in_decades": 0.7}, "250 °C": {"prefactor_THz": 0.13, "log10_of_the_rate_per_second": {"r²SCAN": 4.1, "HSE06": 4.5, "DD-PBE0": 4.6, "HISS": 4.5, "HSE06, relaxed": 4.4}, "range_in_decades": 0.5}, "400 °C": {"prefactor_THz": 0.13, "log10_of_the_rate_per_second": {"r²SCAN": 5.6, "HSE06": 6.0, "DD-PBE0": 6.0, "HISS": 6.0, "HSE06, relaxed": 5.9}, "range_in_decades": 0.4}}}, {"hop": "F moves to another place", "its_move_Å": 3.16, "its_metals": {"kept": "Ga", "lost": "none", "gained": "Zn2"}, "saddles_on_the_way": 1, "film's_change": {"furthest_move": "F by 3.16 Å", "move_over_0.5_Å": "1 F, 1 Ga and 1 O", "bonds_broken": "1 Zn–O", "bonds_made": "2 Ga–O"}, "saddle": {"its_unstable_mode_moves_most": "F", "its_anions": [{"atom": "F", "its_metals_(and_how_many_O_each_has)": "Ga at 1.86 Å (4 O)", "Bader_charge_e": -0.8}], "atoms_within_3.5_Å_of_the_moving_F_xyz": "F 0.00 0.00 0.00; Ga -1.62 -0.79 -0.46; O -2.22 0.45 0.89; O 2.12 -0.51 -1.35; O -0.60 -1.75 -1.81; Ga -1.55 2.15 0.83; Ga 2.15 1.38 -1.39; O 0.00 2.60 1.54; O 0.88 2.69 -1.15; Zn -1.63 -0.13 2.59; Ga 1.00 -1.21 -2.65; O -1.83 -2.62 0.42; Ga 2.76 -1.74 -0.12; O 2.74 -0.96 1.53; Zn 1.30 -1.34 2.72; O 1.44 -3.05 -0.18; Ga -0.37 -3.31 -0.69", "imaginary_wavenumber_cm⁻¹": 115}, "end": {"it_is": "a fluoride ion", "its_anions": [{"atom": "F", "its_metals_(and_how_many_O_each_has)": "Ga at 2.05 Å (4 O), Zn at 2.12 Å (3 O), Zn at 2.21 Å (4 O)", "Bader_charge_e": -0.81}]}, "end_over_the_start_eV": {"r²SCAN": 0.39, "HSE06": 0.45, "DD-PBE0": 0.48, "HISS": 0.61, "HSE06, relaxed": 0.46}, "barrier_eV": {"r²SCAN": 1.04, "HSE06": 1.08, "DD-PBE0": 1.11, "HISS": 1.22, "HSE06, relaxed": 1.08}, "barrier's_range_across_methods": {"eV": 0.18, "percent_of_their_mean": 16}, "zero-point_change_eV": -0.01, "rates": {"100 °C": {"prefactor_THz": 1.5, "log10_of_the_rate_per_second": {"r²SCAN": -1.8, "HSE06": -2.4, "DD-PBE0": -2.9, "HISS": -4.3, "HSE06, relaxed": -2.4}, "range_in_decades": 2.5}, "250 °C": {"prefactor_THz": 1.4, "log10_of_the_rate_per_second": {"r²SCAN": 2.1, "HSE06": 1.8, "DD-PBE0": 1.4, "HISS": 0.4, "HSE06, relaxed": 1.7}, "range_in_decades": 1.8}, "400 °C": {"prefactor_THz": 1.4, "log10_of_the_rate_per_second": {"r²SCAN": 4.4, "HSE06": 4.1, "DD-PBE0": 3.8, "HISS": 3.0, "HSE06, relaxed": 4.0}, "range_in_decades": 1.4}}}], "barriers_of_the_other_hops_that_were_found,_in_r²SCAN_at_the_lower_cutoff_eV": [1.77, 1.82, 1.93, 2.5]}], "note_on_the_runs": "A run of rough relaxations has up to four, with the time of all and the steps of the longest.", "run_times": ["rough r²SCAN relaxations of a search, in our DFT code, 6 runs (175 atoms): 197 to 569 s each on 4 vCPUs (AMD EPYC).", "rough r²SCAN bands, with their saddles and descents, in our DFT code, 28 runs (175 atoms): 220 to 12,529 s each on 4 vCPUs (AMD EPYC, AMD EPYC 9755, Intel Xeon).", "r²SCAN saddle search and single point, in our DFT code, 2 runs (175 atoms): 167 to 241 s each on 8 vCPUs (AMD EPYC).", "single points in HSE06, DD-PBE0, HISS, with the search for lower states, in our DFT code, 4 runs (175 atoms): 40 to 55 s each on one H100.", "HSE06 saddle search and single point, in our DFT code, 2 runs (175 atoms): 27 to 30 s each on one H100.", "r²SCAN relaxation and single point, in our DFT code, 2 runs (175 atoms): 190 to 218 s each on 8 vCPUs (AMD EPYC, Intel Xeon).", "HSE06 relaxation and single point, in our DFT code, 2 runs (175 atoms): 22 to 23 s each on one H100.", "the whole cell's rough r²SCAN force constants, by finite differences, in our DFT code, 3 runs (175 atoms): 220 to 226 s each on one H100."]}